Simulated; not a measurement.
{"formula": "Y2GaSbO7", "space_group": "Imma", "property": "Bader charges", "method": {"name": "r²SCAN, with Bader's analysis of the density", "program": "our DFT code", "known_error": "In our tests on over 100 crystals, our DFT code's and VASP's mean charges of an element differed by 0.01 e in the median, and by about 0.3 e at most, in perchlorates, where our DFT code's match a calculation with all the electrons."}, "notes": ["Sites are numbered by element in the order of the structure's list, and are given only where an element's atoms differ by 0.05 e or more.", "A Bader charge is not an oxidation state: in a salt it's usually smaller, and in an alloy it also counts how the atoms share the space.", "Our own script averages the atoms' charges, and gives any maximum of the density on a bond between two like atoms of a non-metal or metalloid to those atoms.", "The values leave out spin–orbit coupling.", "The remaining notes are on the crystal's structure and ground state.", "The gap in r²SCAN is typically 20 to 30% too narrow, by our tests."], "values": {"mean_charges_e": {"Y": 2.27, "Ga": 2.02, "Sb": 3.08, "O": -1.38}, "charges_of_unlike_sites_e": {"O1": -1.45, "O2": -1.37, "O3": -1.37, "O4": -1.36}, "mean_basin_volumes_Å3": {"Y": 12.3, "Ga": 7.3, "Sb": 8.9, "O": 13.1}}, "structure": {"cell": {"a": 7.149, "b": 7.274, "c": 10.174}, "sites": [["Y", "4a", 0, 0, 0], ["Y", "4c", 0.25, 0.25, 0.25], ["Ga", "4d", 0.25, 0.25, 0.75], ["Sb", "4b", 0, 0, 0.5], ["O", "4e", 0, 0.25, 0.1263], ["O", "4e", 0, 0.25, 0.4194], ["O", "4e", 0, 0.25, 0.8331], ["O", "16j", 0.2046, 0.0391, 0.6257]], "relaxed_in": "r²SCAN", "starting_structure": "a guess, made by putting other elements into another crystal's structure, and relaxing or resizing it with learned potentials"}, "ground_state": {"method": "r²SCAN", "program": "our DFT code", "energy_above_hull_meV_per_atom": 2, "magnetic_order": "none"}, "run_times": {"this_property": ["Our DFT code, r²SCAN single point with Bader charges (22 atoms, 144 k-points): 32 s on 4 vCPUs (AMD EPYC)."]}}